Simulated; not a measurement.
{"formula": "BaPt2Si2", "space_group": "C2/c", "property": "Bader charges", "method": {"name": "r²SCAN, with Bader's analysis of the density", "program": "our DFT code", "known_error": "In our tests on over 100 crystals, our DFT code's and VASP's mean charges of an element differed by 0.01 e in the median, and by about 0.3 e at most, in perchlorates, where our DFT code's match a calculation with all the electrons."}, "notes": ["A Bader charge is not an oxidation state: in a salt it's usually smaller, and in an alloy it also counts how the atoms share the space.", "Our own script averages the atoms' charges, and gives any maximum of the density on a bond between two like atoms of a non-metal or metalloid to those atoms.", "Electrons between the atoms, as in an electride, count as an atom's unless the density has a maximum there.", "The values leave out spin–orbit coupling."], "structure": {"cell": {"a": 10.798, "b": 6.907, "c": 7.775, "beta": 131.99}, "sites": [["Ba", "4e", 0, 0.1188, 0.25], ["Pt", "8f", 0.1212, 0.3998, 0.7097], ["Si", "8f", 0.1771, 0.3422, 0.0653]], "relaxed_in": "r²SCAN", "starting_structure": "a guess, made by putting other elements into another crystal's structure, and relaxing or resizing it with learned potentials"}, "values": {"mean_charges_e": {"Ba": 1.35, "Pt": -1.75, "Si": 1.07}, "mean_basin_volumes_Å3": {"Ba": 26.5, "Pt": 27.6, "Si": 13.1}}, "ground_state": {"method": "r²SCAN", "program": "our DFT code", "energy_above_hull_meV_per_atom": 0, "magnetic_order": "none"}, "run_times": {"this_property": ["Our DFT code, r²SCAN single point with Bader charges (10 atoms, 420 k-points): 18 s on 16 vCPUs (AMD EPYC)."]}}